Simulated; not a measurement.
{"title": "Li dissolved in ordered TiAlN₂", "series": ["Guests in ordered TiAlN₂, between the sites", "Guests in ordered TiAlN₂, on the Al site", "Guests in ordered TiAlN₂, on the Ti site", "Li in conducting nitrides, between the sites", "Li in conducting nitrides, on a metal's site"], "method": "Plane-wave PAW DFT in our DFT code, in a neutral periodic cell of the ideal crystal, of fixed size, at 0 K, with no zero-point energy or spin–orbit coupling. The learned potential PET-OMat-S 1.0 proposed starting structures, and gives none of the values. r²SCAN relaxed them with quicker settings: a 2×2×2 k-mesh, a smearing of 0.2 eV, coarser grids, larger cores for a host's late metals, and plane waves that fade out around 390 eV. r²SCAN's energies are single points at those structures, on a 6×6×6 mesh (interpolated from a coarser one) with that cutoff at 510 eV and a search for lower electronic and magnetic states, and are extrapolated from a smearing of 0.1 eV to none. PBEsol, RPBE and optB86b-vdW gave single points on the coarse mesh, with spin only where r²SCAN has moments and with those structures stretched to each one's own lattice, and take r²SCAN's correction for the mesh.", "definitions": "A solution energy is that of putting one guest atom in the crystal, and is positive where that costs energy. The guest comes from body-centred cubic Li. A removed host atom joins its own pure element (hexagonal close-packed Ti; face-centred cubic Al; N₂ gas), so energies for different sites aren't for one equilibrium. A relaxation volume is by how much the defect would swell the crystal at a fixed shape (which the bulk modulus also assumes), from the cell's pressure. The strain energy is roughly what that swelling would take off the solution energy, and hasn't been taken off.", "known_errors": "These solution energies haven't been checked against measurements. In tests, a final mesh 1.6 times as dense moved 9 solution energies by 0.03 eV on average (0.9% of their size, and 0.06 eV at most). Cells of twice the size moved 15 solution energies by 0.05 eV on average (1.4% of their size, and 0.19 eV at most). VASP in our DFT code's place moved 9 solution energies by 0.01 eV on average (0.3% of their size, and 0.03 eV at most).", "host": {"name": "ordered TiAlN₂", "structure": "rock salt with its two metals in the γ-LiFeO₂ order, as a model of the random alloy", "space_group": "I4_1/amd (141)", "r²SCAN lattice constants, Å": [4.155, 4.155, 8.316], "r²SCAN bulk modulus, GPa": 278, "supercell": "128 sites, at least 11.75 Å from their images", "formation energy, eV per atom": {"r²SCAN": -1.56, "PBEsol": -1.51, "RPBE": -1.14, "optB86b-vdW": -1.54}, "r²SCAN mean Bader charges, e": {"Ti": 1.85, "Al": 2.54, "N": -2.19}}, "sites": {"on the Ti site": {"solution energy, eV": {"against pure Ti": {"r²SCAN": 0.77, "PBEsol": 1.24, "RPBE": 0.75, "optB86b-vdW": 1.04}}, "agreement": "r²SCAN, PBEsol, RPBE and optB86b-vdW put it from 0.75 to 1.24 eV, a spread of 64% of r²SCAN's value.", "in r²SCAN": {"guest's nearest atoms' distances, Å": {"N": [2.12, 2.12, 2.12, 2.12, 2.21, 2.21]}, "guest's Bader charge, e": 0.88, "guest's Bader volume, Å³": 2.7, "guest's moment, μB": 0.0, "relaxation volume, Å³": -1.8, "those distances in the perfect crystal, Å": {"N": [2.08, 2.08, 2.08, 2.08, 2.18, 2.18]}, "guest's distance from the site, Å": 0.0, "largest move of a host atom, Å": 0.1, "strain energy of the fixed cell, eV": 0.0, "atoms around the guest (x y z from it, Å)": "N 0.00 2.12 -0.07; N 0.00 -2.12 -0.07; N 2.12 0.00 0.06; N -2.12 0.00 0.06; N 0.00 0.00 2.21; N 0.00 0.00 -2.21; Al 2.00 2.00 0.00; Al -2.01 2.00 0.00; Al 2.00 -2.01 0.00; Al -2.01 -2.01 0.00; Al 2.02 0.00 2.04; Al -2.02 0.00 2.04; Al 0.00 2.02 -2.04; Al 0.00 -2.03 -2.04; Ti 0.00 2.07 2.10; Ti 0.00 -2.07 2.09; Ti 2.07 0.00 -2.10; Ti -2.07 0.00 -2.10"}}, "on the Al site": {"solution energy, eV": {"against pure Al": {"r²SCAN": -0.5, "PBEsol": -0.16, "RPBE": -0.5, "optB86b-vdW": -0.26}}, "agreement": "r²SCAN, PBEsol, RPBE and optB86b-vdW put it from -0.50 to -0.16 eV, a spread of 68% of r²SCAN's value.", "in r²SCAN": {"guest's nearest atoms' distances, Å": {"N": [2.08, 2.09, 2.17, 2.17, 2.17, 2.17]}, "guest's Bader charge, e": 0.88, "guest's Bader volume, Å³": 2.6, "guest's moment, μB": 0.0, "relaxation volume, Å³": -0.3, "those distances in the perfect crystal, Å": {"N": [1.98, 1.98, 2.08, 2.08, 2.08, 2.08]}, "guest's distance from the site, Å": 0.0, "largest move of a host atom, Å": 0.1, "strain energy of the fixed cell, eV": 0.0, "atoms around the guest (x y z from it, Å)": "N 0.00 0.00 -2.08; N 0.00 0.00 2.09; N 2.17 0.00 -0.09; N -2.17 0.00 -0.09; N 0.00 2.17 0.09; N 0.00 -2.17 0.09; Ti 2.04 0.00 2.03; Ti -2.05 0.00 2.03; Ti 0.00 2.04 -2.04; Al 2.03 0.00 -2.05; Ti 0.00 -2.05 -2.04; Al -2.03 0.00 -2.05; Ti 2.04 2.04 0.01; Al 0.00 2.03 2.06; Ti -2.04 2.04 0.01; Ti 2.04 -2.05 0.01; Ti -2.04 -2.05 0.01; Al 0.00 -2.04 2.06"}}, "added, as an interstitial": {"solution energy, eV": {"r²SCAN": 4.49, "PBEsol": 4.3, "RPBE": 4.29, "optB86b-vdW": 4.27}, "agreement": "r²SCAN, PBEsol, RPBE and optB86b-vdW put it from 4.27 to 4.49 eV, a spread of 5% of r²SCAN's value.", "in r²SCAN": {"form": "The guest lies off the sites, 1.76 Å from the nearest.", "guest's nearest atoms' distances, Å": {"N": [1.78, 1.78, 1.83, 1.83], "Ti": [2.04, 2.04], "Al": [2.06, 2.06]}, "guest's Bader charge, e": 0.78, "guest's Bader volume, Å³": 1.9, "guest's moment, μB": 0.0, "relaxation volume, Å³": 8.8, "atoms around the guest (x y z from it, Å)": "N 1.09 -1.06 -0.93; N -1.09 -1.06 0.93; N 1.02 1.01 1.13; N -1.02 1.01 -1.13; Ti 1.18 1.13 -1.21; Ti -1.18 1.13 1.21; Al -1.22 -1.21 -1.13; Al 1.22 -1.21 1.13; N 1.05 -1.08 3.03; N -1.05 -1.08 -3.03; Al 1.04 3.06 1.04; Al -1.05 3.06 -1.04; N 1.05 3.11 -0.95; N -1.05 3.11 0.95; Al 1.05 1.01 3.11; Al -1.05 1.01 -3.11; Ti -1.05 -1.07 3.11; Ti 1.05 -1.07 -3.11; Ti 3.14 1.02 1.05; Ti -3.14 1.02 -1.05; N 3.16 -1.08 0.95; N -3.16 -1.08 -0.95", "strain energy of the fixed cell, eV": 0.06}}}, "run_times": ["r²SCAN relaxation of the perfect supercell, in our DFT code (128 atoms): 61 s on 16 vCPUs (AMD EPYC).", "r²SCAN single points at the full cutoff, on the fine mesh with a search for lower electronic states, and on the coarse mesh, in our DFT code, 6 runs (128 to 129 atoms): 960 to 5,599 s each on 16 vCPUs (AMD EPYC, Intel Xeon).", "single points in PBEsol, RPBE, optB86b-vdW, in our DFT code, 4 runs (128 to 129 atoms): 77 to 487 s each on 8 vCPUs (AMD EPYC, Intel Xeon).", "relaxations of a reference crystal or molecule in each functional, in our DFT code, 10 runs (1 to 8 atoms): 4 to 107 s each on 8 vCPUs (AMD EPYC, Intel Xeon).", "a search for single sites' forms with the learned potential PET-OMat-S 1.0, which only proposes structures, 2 runs (128 atoms): 40 to 42 s each on 4 vCPUs (AMD EPYC).", "r²SCAN relaxations of one site, in our DFT code, 2 runs (128 atoms): 149 to 169 s each on 8 vCPUs (Intel Xeon).", "a search for forms and paths with the learned potential PET-OMat-S 1.0, which only proposes structures (129 atoms): 287 s on 8 vCPUs (AMD EPYC).", "a stretch of the search for the lowest path, which is many r²SCAN relaxations and elastic bands, in our DFT code (129 atoms): 2,523 s on 16 vCPUs (Intel Xeon)."]}